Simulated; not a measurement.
{"formula": "ScTiRh4Al2", "space_group": "P4/mmm", "property": "plasma frequency and Fermi velocity", "method": {"name": "r²SCAN", "program": "The DFT code and BoltzTraP2 26.3.1", "known_error": "In our tests on 28 metals, its plasma frequencies missed the measured ones by 13% in the median and were mostly too high, most of all in the magnets Fe and FeSn, at 1.7 and 2.6 times the measured."}, "notes": ["BoltzTraP2 interpolated the bands from 432 irreducible k-points. The sums over the Fermi surface are at 300 K, without spin–orbit coupling. The plasma frequency is Drude's, unscreened. All electrons are taken to have one mean free path λ, which isn't calculated. Correlations that make electrons heavier are left out."], "structure": {"cell": {"a": 4.329, "c": 6.141}, "sites": [["Sc", "1a", 0, 0, 0], ["Ti", "1d", 0.5, 0.5, 0.5], ["Rh", "4i", 0, 0.5, 0.2583], ["Al", "1b", 0, 0, 0.5], ["Al", "1c", 0.5, 0.5, 0]], "relaxed_in": "r²SCAN", "starting_structure": "a guess, made by putting other elements into another crystal's structure, and relaxing or resizing it with learned potentials"}, "values": {"plasma_frequency_eV": 3.63, "rms_fermi_velocity_1e5_m_per_s": 3.93, "resistivity_times_mean_free_path_1e-16_ohm_m2": 15.6, "lowest_plasma_frequency_eV": 3.58, "highest_plasma_frequency_eV": 3.66, "resistivity_times_mean_free_path_along_best_axis_1e-16_ohm_m2": 14.8, "resistivity_times_mean_free_path_along_worst_axis_1e-16_ohm_m2": 16.0}, "ground_state": {"method": "r²SCAN", "program": "dft", "energy_above_hull_meV_per_atom": 0, "magnetic_order": "none"}, "notes_on_the_results": {"notes": ["The plasma frequency is 3.66 eV in the ab plane and 3.58 along c, with a root mean square of 3.63. On their own k-mesh, these sums have 0.47 states per eV and atom at the Fermi level.", "The resistivity times λ is 16.0 × 10⁻¹⁶ Ω m² in the ab plane and 14.8 along c, with a harmonic mean of 15.6."]}, "run_times": {"this_property": ["r²SCAN single point with band energies, 2 runs (8 atoms, 392 k-points): 12 s (bands at 75 k-points) and 12 s (bands at 168 k-points) on 4 vCPUs (AMD EPYC).", "r²SCAN single point with band energies, 3 runs (8 atoms, 392 k-points): from 7 s (bands at 432 k-points) to 11 s (bands at 320 k-points) on 16 vCPUs (AMD EPYC), summing to 27 s.", "BoltzTraP2, band interpolation and Boltzmann transport, 3 runs (8 atoms, 6 bands): from 4 s (75 irreducible k-points) to 5 s (432 irreducible k-points) on 4 vCPUs (AMD EPYC), summing to 13 s.", "Together these used 9.7 vCPU-minutes."]}}